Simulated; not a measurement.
{"material": "P4/nmm AgLaOS(001) on Pmc2₁ InGaN₂(100) [wurtzite (11-20)]", "family": "junctions of semiconductors and insulators", "design": {"substrate": "InGaN2", "film": "AgLaOS", "fit": 1}, "method": "One abrupt interface between two stoichiometric slabs in vacuum, at 0 K, with the film strained to the substrate. Indices are on the axes of each space group's standard setting. Each crystal was relaxed beforehand in r²SCAN+rVV10 in VASP. The learned potential PET-MAD ranked its faces and endings, and with D3 chose the arrangement, and but for magnetic metals and some other magnets set the film's thinning and inner displacements and each slab's far face, which DFT holds as they are. r²SCAN+rVV10 in our DFT code (PAW, 480 eV, dipole correction) relaxed up to 6 Å on each side of the interface, and the same atoms of each slab alone, for up to three pairs of endings. The values are those of the pair with the highest work of separation less the cost of its two cuts, which is the potential's less what the bare slabs gain in DFT. Band edges are those of the unstrained bulk crystals in HSE06, plus any spin–orbit shift from r²SCAN in VASP, lined up by the atoms' potentials in each slab's middle, and followed to the interface along any field there.", "check_against_measurements": {"summary": "The valence offsets were compared with published measurements on 103 pairs, whatever face was measured, and the conduction offsets on 40, many of them derived from measured gaps. They were 0.91 and 0.93 eV off (root mean square). Half of the valence offsets were within 0.38 eV, but 19 missed by over 1 eV, and the worst by 3.9 eV. Sorted afterwards, those with a face that is said to be made neutral by a partly filled plane, or with a warning of a field, did no better than predicting no change, and those with a gap of over 6 eV were about 1.2 eV off. The work and the dipole are unchecked. About a fifth of the library was added after this comparison: most of its magnets, ordered alloys and semimetals, every crystal of over 24 atoms, and those with Pr, Nd or a noble gas.", "properties": {"valence offset": {"bar": "missed, with a mean error in a change of 0.92 eV, against a bar of 0.35 and 1.76 for predicting no change", "least_change_taken_as_resolved": "0.95 eV"}, "conduction offset": {"bar": "missed, with a mean error in a change of 0.70 eV, against a bar of 0.35 and 1.42 for predicting no change", "least_change_taken_as_resolved": "0.95 eV"}}}, "warnings": ["InGaN₂ is a small ordered cell, which stands for a crystal whose mixed atoms are usually disordered. Its gap and band edges may differ from a random one's by a few tenths of an eV.", "Nothing tests whether the two crystals would react, or whether this interface could be grown. Other faces, endings or oxygen contents can give very different values."], "caution": "Some of these results are doubtful; see the notes after them.", "substrate": {"formula": "InGaN2", "space_group": "Pmc2_1", "lattice_lengths_A": [3.341, 5.848, 5.45], "face": "(100)", "cells_in_the_ending": 1, "outer_planes_before_relaxing": "In₂N₂, Ga₂N₂ at 1.7 Å", "hse06_gap_eV": 1.59, "r2scan_rvv10_gap_without_spin_orbit_coupling_eV": 0.82, "spin_orbit_coupling_included": true, "bare_ionisation_energy_eV": 5.53, "bare_electron_affinity_eV": 3.94}, "film": {"formula": "AgLaOS", "space_group": "P4/nmm", "lattice_lengths_A": [4.052, 4.052, 9.009], "face": "(001)", "cells_in_the_ending": 1, "outer_planes_before_relaxing": "Ag, S at 1.7 Å", "note": "The lattice lengths are the unstrained crystal's, and the bare levels the strained film's.", "hse06_gap_eV": 2.39, "r2scan_rvv10_gap_without_spin_orbit_coupling_eV": 1.77, "spin_orbit_coupling_included": true, "bare_ionisation_energy_eV": 5.69, "bare_electron_affinity_eV": 3.29}, "fit": "2 cells of AgLaOS(001) on 1 of InGaN₂(100), with [1-10] along [001], in 31.9 Å² and 88 atoms; the film is strained by +2.1% and −4.9% in the plane and +2.0% along its normal", "values": {"valence_offset_eV": -0.35, "conduction_offset_eV": 0.45, "work_of_separation_J_per_m2": 2.2, "shortest_distance_across_A": 2.16, "interface_dipole_eV": -0.19, "alignment": "straddling (type I), with the lower conduction edge in InGaN₂ and the higher valence edge in InGaN₂"}, "standard_errors": {}, "definitions": {"valence_offset_eV": "The film's valence edge less the substrate's.", "conduction_offset_eV": "The film's conduction edge less the substrate's.", "work_of_separation_J_per_m2": "The energy to part the interface into two relaxed slabs, with the film still strained.", "shortest_distance_across_A": "The shortest distance between an atom of the substrate and one of the film.", "interface_dipole_eV": "How far joining raises the film's levels against the substrate's, from where a common vacuum level puts them."}, "search": ["the learned potential PET-MAD, with D3's dispersion, relaxed 32 placings of 2 pairs of endings, and has a work of separation of 2.11 J/m² for this one", "InGaN₂ ends, before relaxing and in one cell of its face, in In₂N₂, Ga₂N₂ at 1.7 Å", "AgLaOS ends, before relaxing and in one cell of its face, in Ag, S at 1.7 Å", "InGaN₂'s indices are on its ordered cell's axes, and its (100) is the (11-20) face of its parent wurtzite"], "other_endings": ["in the same DFT with InGaN₂ ending in Ga₂N₂, In₂N₂ at 1.7 Å, which ranks 0.54 J/m² behind: valence offset +0.02 eV, conduction offset +0.82 eV, dipole −1.01 eV and work of separation 1.66 J/m² (its joined cell's furthest atom, of Ag, moved 2.48 Å; less sure, for a rearranged joined cell and a rearranged bare slab)"], "bonding": "shortest distance across 2.16 Å (Ag–N, the film's atom first); contacts within 1.17 times their covalent radii and 0.7 Å of both atoms' shortest: Ag–N 6.3 per nm² at 2.16 Å, S–In 6.3 per nm² at 2.71 Å", "structure": {"cell_A": [[5.45, 0.0, 0.0], [0.0, 5.848, 0.0], [0.0, 0.0, 53.76]], "symbols": "Ga Ga N N In In N N Ga Ga N N In In N N Ga Ga N N In In N N Ga Ga N N In In N N Ga Ga N N In In N N Ga Ga N N In In N N Ga Ga N N In In N N Ag S La O O La S Ag Ag S La O O La S Ag Ag S La O O La S Ag Ag S La O O La S Ag", "substrate_atoms": 56, "positions_from_the_learned_potential_A": [[2.82, 3.64, 6.85], [0.09, 2.21, 6.86], [4.62, 3.78, 6.53], [1.89, 2.07, 6.53], [5.43, 4.88, 8.17], [2.7, 0.97, 8.17], [2.15, 4.76, 8.27], [4.87, 1.09, 8.27], [2.74, 3.85, 9.94], [0.01, 2.0, 9.95], [4.68, 3.78, 9.89], [1.96, 2.07, 9.89], [0.0, 4.84, 11.58], [2.73, 1.01, 11.58], [2.17, 4.77, 11.58], [4.9, 1.08, 11.58], [2.73, 3.86, 13.25], [0.01, 1.99, 13.25], [4.68, 3.76, 13.25], [1.95, 2.09, 13.25], [0.0, 4.84, 14.92], [2.73, 1.01, 14.92], [2.17, 4.77, 14.92], [4.9, 1.08, 14.92], [2.73, 3.86, 16.59], [0.01, 1.99, 16.59], [4.68, 3.76, 16.59], [1.95, 2.09, 16.59], [0.0, 4.84, 18.26], [2.73, 1.01, 18.26], [2.17, 4.77, 18.26], [4.9, 1.08, 18.26], [2.73, 3.86, 19.93], [0.01, 1.99, 19.93], [4.68, 3.76, 19.93], [1.95, 2.09, 19.93], [0.0, 4.84, 21.6], [2.73, 1.01, 21.6], [2.17, 4.77, 21.6], [4.9, 1.08, 21.6], [2.73, 3.86, 23.27], [0.01, 1.99, 23.27], [4.68, 3.76, 23.27], [1.95, 2.09, 23.27], [5.44, 4.84, 24.96], [2.71, 1.01, 24.96], [2.16, 4.77, 24.91], [4.89, 1.08, 24.91], [2.71, 3.86, 26.56], [5.43, 1.98, 26.56], [4.66, 3.77, 26.65], [1.93, 2.08, 26.66], [5.44, 4.88, 28.34], [2.72, 0.97, 28.35], [2.1, 4.81, 28.13], [4.82, 1.03, 28.13], [0.86, 5.83, 47.23], [2.22, 4.36, 45.98], [4.94, 4.38, 44.32], [0.86, 5.83, 43.1], [0.86, 2.91, 43.08], [2.22, 4.37, 41.82], [4.94, 4.37, 40.25], [0.86, 5.84, 38.48], [0.86, 2.91, 38.48], [2.22, 4.37, 36.72], [4.94, 4.38, 35.15], [0.86, 5.84, 33.89], [0.86, 2.91, 33.89], [2.21, 4.38, 32.65], [5.02, 4.42, 30.97], [0.15, 2.29, 29.69], [3.58, 2.9, 47.23], [4.94, 1.44, 45.98], [2.22, 1.45, 44.32], [3.58, 2.91, 43.1], [3.58, 5.84, 43.08], [4.94, 1.45, 41.82], [2.22, 1.45, 40.25], [3.58, 2.91, 38.48], [3.58, 5.84, 38.48], [4.94, 1.45, 36.72], [2.22, 1.45, 35.15], [3.58, 2.91, 33.89], [3.58, 5.84, 33.89], [4.94, 1.44, 32.65], [2.3, 1.41, 30.97], [2.89, 3.55, 29.69]], "relaxed_positions_A": [[2.82, 3.64, 6.85], [0.09, 2.21, 6.86], [4.62, 3.78, 6.53], [1.89, 2.07, 6.53], [5.43, 4.88, 8.17], [2.7, 0.97, 8.17], [2.15, 4.76, 8.27], [4.87, 1.09, 8.27], [2.74, 3.85, 9.94], [0.01, 2.0, 9.95], [4.68, 3.78, 9.89], [1.96, 2.07, 9.89], [0.0, 4.84, 11.58], [2.73, 1.01, 11.58], [2.17, 4.77, 11.58], [4.9, 1.08, 11.58], [2.73, 3.86, 13.25], [0.01, 1.99, 13.25], [4.68, 3.76, 13.25], [1.95, 2.09, 13.25], [0.0, 4.84, 14.92], [2.73, 1.01, 14.92], [2.17, 4.77, 14.92], [4.9, 1.08, 14.92], [2.73, 3.86, 16.59], [0.01, 1.99, 16.59], [4.68, 3.76, 16.59], [1.95, 2.09, 16.59], [0.0, 4.84, 18.26], [2.73, 1.01, 18.26], [2.17, 4.77, 18.26], [4.9, 1.08, 18.26], [2.73, 3.86, 19.93], [0.01, 1.99, 19.93], [4.68, 3.76, 19.93], [1.95, 2.09, 19.93], [0.0, 4.84, 21.6], [2.73, 1.01, 21.6], [2.17, 4.77, 21.6], [4.9, 1.08, 21.6], [2.73, 3.86, 23.27], [0.01, 1.99, 23.27], [4.68, 3.76, 23.27], [1.95, 2.09, 23.27], [5.44, 4.84, 24.96], [2.71, 1.01, 24.96], [2.16, 4.77, 24.91], [4.88, 1.08, 24.91], [2.7, 3.86, 26.57], [5.43, 1.98, 26.57], [4.66, 3.77, 26.66], [1.93, 2.08, 26.66], [5.44, 4.88, 28.35], [2.72, 0.97, 28.35], [2.1, 4.81, 28.13], [4.83, 1.04, 28.13], [0.86, 5.83, 47.27], [2.22, 4.37, 46.01], [4.94, 4.38, 44.36], [0.86, 5.84, 43.13], [0.86, 2.91, 43.11], [2.22, 4.38, 41.86], [4.94, 4.38, 40.28], [0.86, 5.84, 38.52], [0.86, 2.92, 38.52], [2.22, 4.38, 36.75], [4.94, 4.38, 35.19], [0.86, 5.84, 33.93], [0.86, 2.92, 33.92], [2.22, 4.39, 32.67], [5.02, 4.43, 30.99], [0.18, 2.34, 29.67], [3.58, 2.91, 47.27], [4.94, 1.44, 46.01], [2.22, 1.46, 44.36], [3.58, 2.91, 43.13], [3.58, 5.84, 43.11], [4.94, 1.45, 41.86], [2.22, 1.45, 40.28], [3.58, 2.92, 38.52], [3.58, 5.84, 38.52], [4.95, 1.45, 36.75], [2.22, 1.46, 35.19], [3.58, 2.92, 33.92], [3.58, 5.84, 33.93], [4.94, 1.45, 32.67], [2.29, 1.41, 30.99], [2.9, 3.51, 29.66]], "largest_force_eV_per_A": 0.033}, "notes_on_the_results": {"known_limit": "An outer plane is only partly filled on AgLaOS(001) (which keeps Ag of a plane of Ag₂). Such a face's bare levels may be far from a real surface's, and so may the line-up where the crystals hardly bond. The comparison with measurements didn't count these among its partly filled polar planes. Under InGaN₂(100), the ordered cell's planes have unlike shares of its two mixed elements, where a random alloy's are alike. So the bare levels and the values there belong to that ordering and ending, and needn't be the alloy's.", "warnings": ["The joined cell has rearranged, moving an atom of Ag in AgLaOS by 2.5 Å, and another search could end elsewhere.", "Alone, the slab of AgLaOS has rearranged, moving an atom of Ag by 3.0 Å. Its bare levels are that slab's, and the work is measured against it."]}, "run_times": ["structure search with the learned potential PET-MAD and D3 (88 atoms): 169 s on 16 vCPUs (AMD EPYC).", "r²SCAN+rVV10 potentials and edges of a bulk crystal in our DFT code, 2 runs (8 atoms): 4 to 13 s each on 16 vCPUs (AMD EPYC, Intel Xeon).", "HSE06 band edges of a bulk crystal in our DFT code, 2 runs (8 atoms): 17 to 22 s each on 16 vCPUs (AMD EPYC, Intel Xeon).", "r²SCAN+rVV10 relaxation of a slab in our DFT code, 5 runs (32 to 88 atoms): 67 to 282 s each on 16 vCPUs (AMD EPYC, Intel Xeon).", "r²SCAN+rVV10 single point of a slab in our DFT code, 5 runs (32 to 88 atoms): 28 to 142 s each on 16 vCPUs (AMD EPYC)."]}